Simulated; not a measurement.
{"series": "Zn clusters on bare wurtzite ZnO(10-10)", "what_changes": "the number of atoms", "about": "These values are gathered from the members' own records, and the series may have further members that aren't given here. A pair of members is compared in the methods that have both. The methods disagree on it if two put it in opposite orders, each by more than any stated margin, and it's otherwise too close to tell if one is within that margin. Signs are counted likewise. A percentage is null where the mean size is within the margin. Agreement between methods doesn't show that they're right.", "quantities": [{"quantity": "heaped less flat, for the whole cluster (positive if flat is lower), in eV", "methods_and_checks": ["Slab DFT in our DFT code, on the lowest flat and heaped clusters that a search with learned potentials and DFT found. Each semilocal method relaxed those, and any hybrid's or VASP's values are single points. A positive binding is a gain. One that breaks or much stretches a bond of the slab counts as reacted, and is used only where no other was found, or where most clusters react. A cluster is heaped if an atom sits on top of others, or stands over 1.2 Å above one and clearly further from the slab, so an upright one counts. Any other is called flat, and can be tilted, puckered or even three-dimensional. Either may be a saddle. This method missed our own marks against measurements. In r²SCAN+rVV10, dimers' binding on metals had a median error of 47% (0.09 eV; always guessing the measured median gives 34%), too strong in 6 of 14, with the right sign in 10 of 11 changes over 0.1 eV. Lone atoms' binding, nearly all on metals, had a median error of 26% (0.53 eV; always guessing the measured median gives 15%), too strong in 21 of 26, with the right sign in 48 of 62 changes over 0.1 eV. Whether the flat cluster of six is the lower gave the observed wetting in 50 of 59 pairs, and wrongly said 'wets' in 9 and 'does not wet' in 0, while guessing that metals alone are wetted gets 50. No nitride, silica or passivated face was among these. The search can miss a form's lowest cluster, and the slab, its mesh or a sheet's cell can be too small. A search of twice the effort from another seed, on 25 random pairs whose surface mostly stays intact, ended over 0.1 eV lower for 8 of 129 structures and as much higher for 1 (by at most 1.2 eV, or 11% of that one's binding against free atoms). It found 6 forms that the first hadn't, and missed 3. With a denser mesh (and a metal one layer thicker) or a wider sheet, the binding per atom of 12 clusters of four against free atoms moved by at most 0.09 eV (2%). Heaped less flat moved by at most 0.11 eV (10% of its mean size), but for one case whose new search missed the lowest heap, by 2.0 eV."], "members": [{"member": "2 atoms", "r²SCAN+rVV10": 0.51, "PBEsol": 0.4, "HSE06+D3(BJ)": 0.38}, {"member": "3 atoms", "note": "Its flat form's atoms differ in height by 1.1 Å, so that form isn't a level layer.", "r²SCAN+rVV10": 0.19, "PBEsol": 0.1}, {"member": "4 atoms", "note": "Its flat form's atoms differ in height by 1.0 Å, so that form isn't a level layer.", "r²SCAN+rVV10": -0.3, "PBEsol": -0.49, "rev-vdW-DF2": -0.22, "HSE06+D3(BJ)": -0.12}, {"member": "5 atoms", "r²SCAN+rVV10": 0.35, "PBEsol": 0.22, "rev-vdW-DF2": 0.05}, {"member": "6 atoms", "note": "Its own record lists doubts.", "r²SCAN+rVV10": 0.0, "PBEsol": 0.06, "rev-vdW-DF2": -0.01, "HSE06+D3(BJ)": 0.0}], "agreement": {"margin": 0.05, "all methods": {"on_each_member's_sign": {"agree": 3, "disagree": 0, "too_close_to_tell": 2}, "on_each_pair's_order": {"agree": 9, "disagree": 0, "too_close_to_tell": 1}}, "PBEsol against r²SCAN+rVV10": {"on_each_member's_sign": {"agree": 4, "disagree": 0, "too_close_to_tell": 1}, "on_each_pair's_order": {"agree": 9, "disagree": 0, "too_close_to_tell": 1}, "mean_difference": -0.092, "mean_absolute_difference_as_percent_of_the_mean_size": 43.0, "mean_absolute_difference_in_changes_between_members_as_percent_of_their_mean_size": 27.4}, "HSE06+D3(BJ) against r²SCAN+rVV10": {"on_each_member's_sign": {"agree": 2, "disagree": 0, "too_close_to_tell": 1}, "on_each_pair's_order": {"agree": 3, "disagree": 0}, "mean_difference": 0.0167, "mean_absolute_difference_as_percent_of_the_mean_size": 38.3, "mean_absolute_difference_in_changes_between_members_as_percent_of_their_mean_size": 38.3}, "rev-vdW-DF2 against r²SCAN+rVV10": {"on_each_member's_sign": {"agree": 1, "disagree": 0, "too_close_to_tell": 2}, "on_each_pair's_order": {"agree": 3, "disagree": 0}, "mean_difference": -0.0767, "mean_absolute_difference_as_percent_of_the_mean_size": 60.0, "mean_absolute_difference_in_changes_between_members_as_percent_of_their_mean_size": 58.5}}}, {"quantity": "binding of the last atom, against a lone adatom, in eV", "methods_and_checks": ["Slab DFT in our DFT code, on the lowest flat and heaped clusters that a search with learned potentials and DFT found. Each semilocal method relaxed those, and any hybrid's or VASP's values are single points. A positive binding is a gain. One that breaks or much stretches a bond of the slab counts as reacted, and is used only where no other was found, or where most clusters react. A cluster is heaped if an atom sits on top of others, or stands over 1.2 Å above one and clearly further from the slab, so an upright one counts. Any other is called flat, and can be tilted, puckered or even three-dimensional. Either may be a saddle. This method missed our own marks against measurements. In r²SCAN+rVV10, dimers' binding on metals had a median error of 47% (0.09 eV; always guessing the measured median gives 34%), too strong in 6 of 14, with the right sign in 10 of 11 changes over 0.1 eV. Lone atoms' binding, nearly all on metals, had a median error of 26% (0.53 eV; always guessing the measured median gives 15%), too strong in 21 of 26, with the right sign in 48 of 62 changes over 0.1 eV. Whether the flat cluster of six is the lower gave the observed wetting in 50 of 59 pairs, and wrongly said 'wets' in 9 and 'does not wet' in 0, while guessing that metals alone are wetted gets 50. No nitride, silica or passivated face was among these. The search can miss a form's lowest cluster, and the slab, its mesh or a sheet's cell can be too small. A search of twice the effort from another seed, on 25 random pairs whose surface mostly stays intact, ended over 0.1 eV lower for 8 of 129 structures and as much higher for 1 (by at most 1.2 eV, or 11% of that one's binding against free atoms). It found 6 forms that the first hadn't, and missed 3. With a denser mesh (and a metal one layer thicker) or a wider sheet, the binding per atom of 12 clusters of four against free atoms moved by at most 0.09 eV (2%). Heaped less flat moved by at most 0.11 eV (10% of its mean size), but for one case whose new search missed the lowest heap, by 2.0 eV."], "members": [{"member": "2 atoms", "r²SCAN+rVV10": -0.14, "PBEsol": -0.1, "HSE06+D3(BJ)": -0.13}, {"member": "3 atoms", "note": "Its flat form's atoms differ in height by 1.1 Å, so that form isn't a level layer.", "r²SCAN+rVV10": -0.02, "PBEsol": 0.05}, {"member": "4 atoms", "note": "Its flat form's atoms differ in height by 1.0 Å, so that form isn't a level layer.", "r²SCAN+rVV10": 0.42, "PBEsol": 0.67, "rev-vdW-DF2": 0.15}, {"member": "5 atoms", "r²SCAN+rVV10": 0.34, "PBEsol": 0.14, "rev-vdW-DF2": 0.02}, {"member": "6 atoms", "note": "Its own record lists doubts.", "r²SCAN+rVV10": 0.12, "PBEsol": 0.22, "rev-vdW-DF2": 0.13}], "agreement": {"margin": 0.05, "all methods": {"on_each_member's_sign": {"agree": 3, "disagree": 0, "too_close_to_tell": 2}, "on_each_pair's_order": {"agree": 8, "disagree": 1, "too_close_to_tell": 1}}, "PBEsol against r²SCAN+rVV10": {"on_each_member's_sign": {"agree": 4, "disagree": 0, "too_close_to_tell": 1}, "on_each_pair's_order": {"agree": 9, "disagree": 1}, "mean_difference": 0.052, "mean_absolute_difference_as_percent_of_the_mean_size": 63.5, "mean_absolute_difference_in_changes_between_members_as_percent_of_their_mean_size": 64.9}, "rev-vdW-DF2 against r²SCAN+rVV10": {"on_each_member's_sign": {"agree": 2, "disagree": 0, "too_close_to_tell": 1}, "on_each_pair's_order": {"agree": 1, "disagree": 1, "too_close_to_tell": 1}, "mean_difference": -0.193, "mean_absolute_difference_as_percent_of_the_mean_size": 68.2, "mean_absolute_difference_in_changes_between_members_as_percent_of_their_mean_size": 110.0}}}, {"quantity": "energy per atom over the bulk metal, in eV", "methods_and_checks": ["Slab DFT in our DFT code, on the lowest flat and heaped clusters that a search with learned potentials and DFT found. Each semilocal method relaxed those, and any hybrid's or VASP's values are single points. A positive binding is a gain. One that breaks or much stretches a bond of the slab counts as reacted, and is used only where no other was found, or where most clusters react. A cluster is heaped if an atom sits on top of others, or stands over 1.2 Å above one and clearly further from the slab, so an upright one counts. Any other is called flat, and can be tilted, puckered or even three-dimensional. Either may be a saddle. This method missed our own marks against measurements. In r²SCAN+rVV10, dimers' binding on metals had a median error of 47% (0.09 eV; always guessing the measured median gives 34%), too strong in 6 of 14, with the right sign in 10 of 11 changes over 0.1 eV. Lone atoms' binding, nearly all on metals, had a median error of 26% (0.53 eV; always guessing the measured median gives 15%), too strong in 21 of 26, with the right sign in 48 of 62 changes over 0.1 eV. Whether the flat cluster of six is the lower gave the observed wetting in 50 of 59 pairs, and wrongly said 'wets' in 9 and 'does not wet' in 0, while guessing that metals alone are wetted gets 50. No nitride, silica or passivated face was among these. The search can miss a form's lowest cluster, and the slab, its mesh or a sheet's cell can be too small. A search of twice the effort from another seed, on 25 random pairs whose surface mostly stays intact, ended over 0.1 eV lower for 8 of 129 structures and as much higher for 1 (by at most 1.2 eV, or 11% of that one's binding against free atoms). It found 6 forms that the first hadn't, and missed 3. With a denser mesh (and a metal one layer thicker) or a wider sheet, the binding per atom of 12 clusters of four against free atoms moved by at most 0.09 eV (2%). Heaped less flat moved by at most 0.11 eV (10% of its mean size), but for one case whose new search missed the lowest heap, by 2.0 eV."], "members": [{"member": "2 atoms", "r²SCAN+rVV10": 0.66, "PBEsol": 0.73}, {"member": "3 atoms", "note": "Its flat form's atoms differ in height by 1.1 Å, so that form isn't a level layer.", "r²SCAN+rVV10": 0.65, "PBEsol": 0.69, "rev-vdW-DF2": 0.39}, {"member": "4 atoms", "note": "Its flat form's atoms differ in height by 1.0 Å, so that form isn't a level layer.", "r²SCAN+rVV10": 0.53, "PBEsol": 0.52, "rev-vdW-DF2": 0.33}, {"member": "5 atoms", "r²SCAN+rVV10": 0.47, "PBEsol": 0.53, "rev-vdW-DF2": 0.33}, {"member": "6 atoms", "note": "Its own record lists doubts.", "r²SCAN+rVV10": 0.48, "PBEsol": 0.51, "rev-vdW-DF2": 0.3}], "agreement": {"margin": 0.04, "all methods": {"on_each_member's_sign": {"agree": 5, "disagree": 0}, "on_each_pair's_order": {"agree": 6, "disagree": 0, "too_close_to_tell": 4}}, "PBEsol against r²SCAN+rVV10": {"on_each_member's_sign": {"agree": 5, "disagree": 0}, "on_each_pair's_order": {"agree": 6, "disagree": 0, "too_close_to_tell": 4}, "mean_difference": 0.038, "mean_absolute_difference_as_percent_of_the_mean_size": 7.5, "mean_absolute_difference_in_changes_between_members_as_percent_of_their_mean_size": 34.5}, "rev-vdW-DF2 against r²SCAN+rVV10": {"on_each_member's_sign": {"agree": 4, "disagree": 0}, "on_each_pair's_order": {"agree": 3, "disagree": 0, "too_close_to_tell": 3}, "mean_difference": -0.195, "mean_absolute_difference_as_percent_of_the_mean_size": 36.6, "mean_absolute_difference_in_changes_between_members_as_percent_of_their_mean_size": 64.4}}}]}